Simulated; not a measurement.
{"series": "Adsorption of NH3 on metals with adsorbed O", "what_changes": "the metal, with its usual cover of O", "about": "These values are gathered from the members' own records, and the series may have further members that aren't given here. A pair of members is compared in the methods that have both. The methods disagree on it if two put it in opposite orders, each by more than any stated margin, and it's otherwise too close to tell if one is within that margin. Signs are counted likewise. A percentage is null where the mean size is within the margin. Agreement between methods doesn't show that they're right.", "quantities": [{"quantity": "adsorption energy, in eV", "methods_and_checks": ["Plane-wave PAW DFT, with one adsorbate in a periodic slab's cell. A learned potential proposed the poses, r²SCAN+rVV10 relaxed the best, and the other functionals took its lowest structure, which they relaxed again on metals and left as it was elsewhere, so another form may be lower in them. Each value is for the lowest structure found in which the adsorbate stays whole, counted from the clean slab and the free adsorbate, and is negative for binding. A member that reacted in every start, or in effect in its lowest structure, is missing. Reactions weren't searched for and no barrier was calculated, so a member with no remark on a lower product may be only metastable too. Members can also differ in their cell, as each one's coverage shows, and unlike surfaces in their slab's thickness and in how fully they're ended."], "members": [{"member": "Mo(110), with half a layer of O in threefold hollows (2×1)", "note": "0.9 per nm²; N bonded to the surface's Mo at 2.30 Å; its class is unchecked against measurements", "r²SCAN+rVV10": -1.19, "rev-vdW-DF2": -1.1, "vdW-DF2": -0.89, "RPBE": -0.57}, {"member": "Ru(0001), with a quarter layer of O in hcp hollows (2×2)", "note": "1.0 per nm²; N bonded to the surface's Ru at 2.18 Å; its class is unchecked against measurements", "r²SCAN+rVV10": -1.65, "rev-vdW-DF2": -1.51, "vdW-DF2": -1.2, "RPBE": -0.92}, {"member": "W(110), with half a layer of O in threefold hollows (2×1)", "note": "0.9 per nm²; N bonded to the surface's W at 2.29 Å; its class is unchecked against measurements", "r²SCAN+rVV10": -1.2, "rev-vdW-DF2": -1.1, "vdW-DF2": -0.87, "RPBE": -0.57}, {"member": "Ir(111), with a quarter layer of O in fcc hollows (2×2)", "note": "1.0 per nm²; N bonded to the surface's Ir at 2.13 Å; its class is unchecked against measurements", "r²SCAN+rVV10": -1.74, "rev-vdW-DF2": -1.57, "vdW-DF2": -1.16, "RPBE": -0.97}, {"member": "Pt(111), with a quarter layer of O in fcc hollows (2×2)", "note": "0.9 per nm²; N bonded to the surface's Pt at 2.12 Å; its class is unchecked against measurements", "r²SCAN+rVV10": -1.4, "rev-vdW-DF2": -1.25, "vdW-DF2": -0.93, "RPBE": -0.68}], "agreement": {"margin": 0.05, "all methods": {"on_each_member's_sign": {"agree": 5, "disagree": 0}, "on_each_pair's_order": {"agree": 7, "disagree": 0, "too_close_to_tell": 3}}, "rev-vdW-DF2 against r²SCAN+rVV10": {"on_each_member's_sign": {"agree": 5, "disagree": 0}, "on_each_pair's_order": {"agree": 9, "disagree": 0, "too_close_to_tell": 1}, "mean_difference": 0.13, "mean_absolute_difference_as_percent_of_the_mean_size": 9.1, "mean_absolute_difference_in_changes_between_members_as_percent_of_their_mean_size": 13.5}, "vdW-DF2 against r²SCAN+rVV10": {"on_each_member's_sign": {"agree": 5, "disagree": 0}, "on_each_pair's_order": {"agree": 7, "disagree": 0, "too_close_to_tell": 3}, "mean_difference": 0.426, "mean_absolute_difference_as_percent_of_the_mean_size": 29.7, "mean_absolute_difference_in_changes_between_members_as_percent_of_their_mean_size": 45.2}, "RPBE against r²SCAN+rVV10": {"on_each_member's_sign": {"agree": 5, "disagree": 0}, "on_each_pair's_order": {"agree": 8, "disagree": 0, "too_close_to_tell": 2}, "mean_difference": 0.694, "mean_absolute_difference_as_percent_of_the_mean_size": 48.3, "mean_absolute_difference_in_changes_between_members_as_percent_of_their_mean_size": 25.8}}}]}